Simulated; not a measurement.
{"series": "Ordered monolayers: R = octadecyl; bare β-Ga₂O₃(010), rebuilt into ridges; 1.46 molecules per nm²", "what_changes": "the head", "about": "These values are gathered from the members' own records, and the series may have further members that aren't given here. A pair of members is compared in the methods that have both. The methods disagree on it if two put it in opposite orders, each by more than any stated margin, and it's otherwise too close to tell if one is within that margin. Signs are counted likewise. A percentage is null where the mean size is within the margin. Agreement between methods doesn't show that they're right.", "quantities": [{"quantity": "the energy of the equation, per molecule, in eV", "methods_and_checks": ["Plane-wave PAW DFT in VASP 6.6.1, at 0 K with no vibrations. rev-vdW-DF2 relaxed the structures, and r²SCAN+rVV10, optB88-vdW and BEEF-vdW are single points on those. These calculations missed our marks against measured monolayers, as their changes of work function are off by 69 to 87%, mostly too negative, and their energies are unchecked. A second, harder search of 55 random layers found a packing over 0.1 eV lower for 3 of them, by up to 0.3 eV (16%). It moved their changes of work function, which depend strongly on the packing, by about 0.14 eV (12%) on average, and by up to 1.6 eV."], "members": [{"member": "R–COOH → RCOO* + H*", "note": "One of the face's Ga has moved by 1.0 Å under the layer, and the values include that change of the face.", "rev-vdW-DF2": -3.6, "r²SCAN+rVV10": -4.08, "optB88-vdW": -4.33, "BEEF-vdW": -2.97}, {"member": "R–NH₂ → RNH₂*", "rev-vdW-DF2": -3.19, "r²SCAN+rVV10": -3.49, "optB88-vdW": -3.85, "BEEF-vdW": -2.65}, {"member": "R–OH → RO* + H*", "note": "One of the face's Ga has moved by 1.2 Å under the layer, and the values include that change of the face.", "rev-vdW-DF2": -3.35, "r²SCAN+rVV10": -3.77, "optB88-vdW": -4.03, "BEEF-vdW": -2.71}, {"member": "R–PO(OH)₂ → RPO₃H* + H*", "note": "Protons moved as it relaxed. In each cell the molecules have given 2 to the face, where by the equation they give 1. The values are of the relaxed structure. One of the face's Ga has moved by 1.3 Å under the layer, and the values include that change of the face.", "rev-vdW-DF2": -5.22, "r²SCAN+rVV10": -5.93, "optB88-vdW": -5.98, "BEEF-vdW": -4.36}, {"member": "R–SH → RS* + H*", "rev-vdW-DF2": -3.31, "r²SCAN+rVV10": -3.65, "optB88-vdW": -3.96, "BEEF-vdW": -2.83}, {"member": "R–SO₃H → RSO₃* + H*", "note": "One of the face's Ga has moved by 1.1 Å under the layer, and the values include that change of the face.", "rev-vdW-DF2": -4.27, "r²SCAN+rVV10": -4.92, "optB88-vdW": -5.01, "BEEF-vdW": -3.58}], "agreement": {"margin": 0.1, "all methods": {"on_each_member's_sign": {"agree": 6, "disagree": 0}, "on_each_pair's_order": {"agree": 13, "disagree": 1, "too_close_to_tell": 1}}, "r²SCAN+rVV10 against rev-vdW-DF2": {"on_each_member's_sign": {"agree": 6, "disagree": 0}, "on_each_pair's_order": {"agree": 14, "disagree": 0, "too_close_to_tell": 1}, "mean_difference": -0.483, "mean_absolute_difference_as_percent_of_the_mean_size": 12.6, "mean_absolute_difference_in_changes_between_members_as_percent_of_their_mean_size": 22.9}, "optB88-vdW against rev-vdW-DF2": {"on_each_member's_sign": {"agree": 6, "disagree": 0}, "on_each_pair's_order": {"agree": 14, "disagree": 0, "too_close_to_tell": 1}, "mean_difference": -0.703, "mean_absolute_difference_as_percent_of_the_mean_size": 18.4, "mean_absolute_difference_in_changes_between_members_as_percent_of_their_mean_size": 6.3}, "BEEF-vdW against rev-vdW-DF2": {"on_each_member's_sign": {"agree": 6, "disagree": 0}, "on_each_pair's_order": {"agree": 13, "disagree": 0, "too_close_to_tell": 2}, "mean_difference": 0.64, "mean_absolute_difference_as_percent_of_the_mean_size": 16.7, "mean_absolute_difference_in_changes_between_members_as_percent_of_their_mean_size": 17.8}}}, {"quantity": "the change of work function, in eV", "methods_and_checks": ["Plane-wave PAW DFT in VASP 6.6.1, at 0 K with no vibrations. rev-vdW-DF2 relaxed the structures, and r²SCAN+rVV10, optB88-vdW and BEEF-vdW are single points on those. These calculations missed our marks against measured monolayers, as their changes of work function are off by 69 to 87%, mostly too negative, and their energies are unchecked. A second, harder search of 55 random layers found a packing over 0.1 eV lower for 3 of them, by up to 0.3 eV (16%). It moved their changes of work function, which depend strongly on the packing, by about 0.14 eV (12%) on average, and by up to 1.6 eV."], "members": [{"member": "R–COOH → RCOO* + H*", "note": "One of the face's Ga has moved by 1.0 Å under the layer, and the values include that change of the face."}, {"member": "R–NH₂ → RNH₂*", "rev-vdW-DF2": -1.82, "r²SCAN+rVV10": -1.85, "optB88-vdW": -1.82, "BEEF-vdW": -1.82}, {"member": "R–OH → RO* + H*", "note": "One of the face's Ga has moved by 1.2 Å under the layer, and the values include that change of the face.", "rev-vdW-DF2": -1.3, "r²SCAN+rVV10": -1.34, "optB88-vdW": -1.3, "BEEF-vdW": -1.29}, {"member": "R–PO(OH)₂ → RPO₃H* + H*", "note": "Protons moved as it relaxed. In each cell the molecules have given 2 to the face, where by the equation they give 1. The values are of the relaxed structure. One of the face's Ga has moved by 1.3 Å under the layer, and the values include that change of the face.", "rev-vdW-DF2": -2.07, "r²SCAN+rVV10": -2.12, "optB88-vdW": -2.07, "BEEF-vdW": -2.05}, {"member": "R–SH → RS* + H*", "rev-vdW-DF2": -1.11, "r²SCAN+rVV10": -1.1, "optB88-vdW": -1.11}, {"member": "R–SO₃H → RSO₃* + H*", "note": "One of the face's Ga has moved by 1.1 Å under the layer, and the values include that change of the face.", "rev-vdW-DF2": -2.14, "r²SCAN+rVV10": -2.2, "optB88-vdW": -2.15, "BEEF-vdW": -2.13}]}]}